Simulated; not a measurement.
{"material": "P6₃mc MoN(10-10) on Fd-3m Si(110)", "family": "metals on semiconductors and insulators", "design": {"substrate": "Si", "film": "MoN", "fit": 1}, "method": "One abrupt interface between two stoichiometric slabs in vacuum, at 0 K, with the film strained to the substrate. Indices are on the axes of each space group's standard setting. Each crystal was relaxed beforehand in r²SCAN+rVV10 in VASP. The learned potential PET-MAD ranked its faces and endings, and with D3 chose the arrangement, and but for magnetic metals and some other magnets set the film's thinning and inner displacements and each slab's far face, which DFT holds as they are. r²SCAN+rVV10 in our DFT code (PAW, 480 eV, dipole correction) relaxed up to 6 Å on each side of the interface, and the same atoms of each slab alone, for up to three pairs of endings. The values are those of the pair with the highest work of separation less the cost of its two cuts, which is the potential's less what the bare slabs gain in DFT. Band edges are those of the unstrained bulk crystals in HSE06, plus any spin–orbit shift from r²SCAN in VASP, lined up by the atoms' potentials in each slab's middle, and followed to the interface along any field there.", "check_against_measurements": {"summary": "The barriers were compared with published measurements on 249 pairs, whatever face was measured and with a pair's two barriers related by its measured gap, and were 0.45 eV off for electrons and 0.53 for holes (root mean square), with the largest misses on wide gaps. Their differences between two substrates under one metal beat predicting none, though for electrons only narrowly without the gaps of over 5 eV, but those between two metals on one substrate didn't: they were 0.44 eV off against 0.38, though 70% of those measured at 0.2 eV or more had the right sign. The works were compared with those of 62 pairs, mostly from liquid drops on ceramics or glass and then raised by 28% (the median by which the solid metals' calculated surface energies exceed their liquids' measured surface tensions), and were 0.76 J/m² too high on average, most of all on nitrides, SiC and diamond, and their differences were worse than predicting none (1.04 against 0.54 J/m²). The dipole is unchecked. Where two metals' barriers were calculated to differ by 0.65 eV or more, the measured difference was typically a third of that, so a ranking of metals is the calculation's, and may not hold in real contacts. The 25 electron barriers that were calculated at 0.6 eV or less, with 1.5 eV or more for holes, were 0.5 eV too low on average. About a fifth of the library was added after this comparison: most of its magnets, ordered alloys and semimetals, every crystal of over 24 atoms, and those with Pr, Nd or a noble gas. Eleven electron barriers with those metals, seven of them Cr's, were then 0.77 eV off, or 0.43 without Cr on BN, which was 2.2 eV too low. Three more were stopped unfinished.", "properties": {"electron barrier": {"bar": "missed, with an error in a change of substrate of 0.63 eV, against a bar of 0.40 and 1.31 for predicting no change", "least_change_taken_as_resolved": "0.65 eV"}, "hole barrier": {"bar": "missed, with an error in a change of substrate of 0.80 eV, against a bar of 0.40 and 1.71 for predicting no change", "least_change_taken_as_resolved": "0.8 eV"}}, "failed": {"a barrier's change between two metals on one substrate": "an error of 0.44 eV, against a bar of 0.40 and 0.38 for predicting no change", "work of separation": "an error in a change of 1.04 J/m², against a bar of 0.45 and 0.54 for predicting no change"}}, "known_limit": "Against measurements of liquid metals on crystals with a gap, this method's works of separation did worse than predicting no change. They are those of ideal, clean faces, and can be many times the measured ones, above all on diamond, SiC and nitrides. Our DFT code often warns that a k-mesh, which is shifted off Γ, lacks the crystal's symmetry. For 107 bulk crystals with that warning, the HSE06 gaps were within 0.1 eV of VASP's. Its effect on the slabs is untested.", "warnings": ["Nothing tests how far the two crystals would react in time, or whether this interface could be grown. Other faces, endings or oxygen contents can give very different values."], "caution": "Some of these results are doubtful; see the notes after them.", "substrate": {"formula": "Si", "space_group": "Fd-3m", "lattice_lengths_A": [5.431, 5.431, 5.431], "face": "(110)", "cells_in_the_ending": 1, "outer_planes_before_relaxing": "Si₂, Si₂ at 1.9 Å", "hse06_gap_eV": 1.12, "r2scan_rvv10_gap_without_spin_orbit_coupling_eV": 0.72, "spin_orbit_coupling_included": false, "bare_ionisation_energy_eV": 5.55, "bare_electron_affinity_eV": 4.43}, "film": {"formula": "MoN", "space_group": "P6_3mc", "lattice_lengths_A": [5.733, 5.733, 5.637], "face": "(10-10)", "cells_in_the_ending": 1, "outer_planes_before_relaxing": "N₂, Mo₄ at 0.8 Å, N₂ at 1.7 Å, N₂ at 2.5 Å", "on_the_relaxed_bare_face": "each element's outermost atom lies at a depth of 0.0 Å for N and 0.7 Å for Mo", "note": "The lattice lengths are the unstrained crystal's, and the bare levels the strained film's.", "bare_work_function_eV": 4.8}, "fit": "2 cells of MoN(10-10) on 3 of Si(110), with [0001] along [001], in 62.6 Å² and 174 atoms; the film is strained by +0.5% and −3.7% in the plane and +2.5% along its normal", "values": {"electron_barrier_eV": 0.25, "hole_barrier_eV": 0.87, "work_of_separation_J_per_m2": 3.11, "shortest_distance_across_A": 1.78, "interface_dipole_eV": 0.12}, "standard_errors": {"work_of_separation_J_per_m2": 0.01, "interface_dipole_eV": 0.01}, "definitions": {"electron_barrier_eV": "The substrate's conduction edge less the Fermi level.", "hole_barrier_eV": "The Fermi level less the substrate's valence edge.", "work_of_separation_J_per_m2": "The energy to part the interface into two relaxed slabs, with the film still strained.", "shortest_distance_across_A": "The shortest distance between an atom of the substrate and one of the film.", "interface_dipole_eV": "How far joining raises the film's levels against the substrate's, from where a common vacuum level puts them.", "standard_errors": "Rough allowances for tied endings, a field in a slab, charge in r²SCAN's bands or a semimetal's gap on the k-mesh. They aren't statistical, and leave out the method's own error."}, "search": ["the learned potential PET-MAD, with D3's dispersion, relaxed 32 placings of 2 pairs of endings, and has a work of separation of 3.25 J/m² for this one", "Si ends, before relaxing and in one cell of its face, in Si₂, Si₂ at 1.9 Å", "MoN ends, before relaxing and in one cell of its face, in N₂, Mo₄ at 0.8 Å, N₂ at 1.7 Å, N₂ at 2.5 Å", "the far face of Si, away from the interface, is capped with hydrogen, which the count of atoms includes"], "other_endings": ["in the same DFT with MoN ending in another arrangement of the same planes, which ranks 0.00 J/m² behind: electron barrier 0.25 eV, hole barrier 0.86 eV, dipole +0.11 eV and work of separation 3.09 J/m², with a bare work function of 4.79 eV for MoN and N–Si nearest across (its joined cell's furthest atom, of Si, moved 0.51 Å; less sure, for states deep in a bare slab's gap and a slab that may have changed form)", "another pair of endings ties with the first, in this ranking or in the potential's alone, so its values could have come first"], "bonding": "shortest distance across 1.78 Å (N–Si, the film's atom first); contacts within 1.17 times their covalent radii and 0.7 Å of both atoms' shortest: N–Si 4.8 per nm² at 1.78 Å, Mo–Si 12.8 per nm² at 2.54–2.85 Å", "structure": {"cell_A": [[0.0, 5.431, 0.0], [-11.521, 0.0, 0.0], [0.0, 0.0, 51.2]], "symbols": "Si Si Si Si Si Si Si Si Si Si Si Si Si Si Si Si Si Si Si Si Si Si Si Si H H Si Si Si Si Si Si Si Si Si Si Si Si Si Si Si Si Si Si Si Si Si Si Si Si H H Si Si Si Si Si Si Si Si Si Si Si Si Si Si Si Si Si Si Si Si Si Si Si Si H H N N Mo Mo Mo Mo N N N N Mo Mo Mo Mo N N N N Mo Mo Mo Mo N N N N Mo Mo Mo Mo N N N N Mo Mo Mo Mo N N N N Mo Mo Mo Mo N N N N Mo Mo Mo Mo N N N N Mo Mo Mo Mo N N N N Mo Mo Mo Mo N N N N Mo Mo Mo Mo N N N N Mo Mo Mo Mo N N N N Mo Mo Mo Mo N N", "substrate_atoms": 78, "positions_from_the_learned_potential_A": [[-7.67, 1.35, 7.9], [-5.75, 0.02, 7.9], [-5.75, 4.08, 9.8], [-7.67, 2.72, 9.8], [-7.68, 1.36, 11.72], [-5.76, 0.0, 11.72], [-5.76, 4.07, 13.63], [-7.68, 2.72, 13.63], [-7.68, 1.36, 15.55], [-5.76, 0.0, 15.55], [-5.76, 4.07, 17.47], [-7.68, 2.72, 17.47], [-7.68, 1.36, 19.39], [-5.76, 0.0, 19.39], [-5.76, 4.07, 21.31], [-7.68, 2.72, 21.31], [-7.68, 1.36, 23.23], [-5.76, 0.0, 23.23], [-5.74, 4.08, 25.16], [-7.67, 2.73, 25.12], [-7.72, 1.32, 26.98], [-5.75, 0.04, 27.07], [-6.2, 4.15, 28.93], [-7.82, 2.5, 28.97], [-7.67, 2.22, 6.69], [-5.75, 4.58, 6.69], [-3.83, 1.35, 7.9], [-1.91, 0.02, 7.9], [-1.91, 4.08, 9.8], [-3.83, 2.72, 9.8], [-3.84, 1.36, 11.72], [-1.92, 0.0, 11.72], [-1.92, 4.07, 13.63], [-3.84, 2.72, 13.63], [-3.84, 1.36, 15.55], [-1.92, 0.0, 15.55], [-1.92, 4.07, 17.47], [-3.84, 2.72, 17.47], [-3.84, 1.36, 19.39], [-1.92, 0.0, 19.39], [-1.92, 4.07, 21.31], [-3.84, 2.72, 21.31], [-3.84, 1.36, 23.23], [-1.92, 0.0, 23.23], [-1.94, 4.08, 25.16], [-3.84, 2.7, 25.2], [-3.84, 1.41, 27.21], [-1.94, 0.03, 27.07], [-1.5, 4.14, 28.94], [-3.84, 2.38, 29.36], [-3.83, 2.22, 6.69], [-1.91, 4.58, 6.69], [-11.51, 1.35, 7.9], [-9.59, 0.02, 7.9], [-9.59, 4.08, 9.8], [-11.52, 2.72, 9.8], [-11.52, 1.36, 11.72], [-9.6, 0.0, 11.72], [-9.6, 4.07, 13.63], [0.0, 2.72, 13.63], [0.0, 1.36, 15.55], [-9.6, 0.0, 15.55], [-9.6, 4.07, 17.47], [0.0, 2.72, 17.47], [0.0, 1.36, 19.39], [-9.6, 0.0, 19.39], [-9.6, 4.07, 21.31], [-11.52, 2.72, 21.31], [-11.52, 1.36, 23.23], [-9.6, 0.0, 23.23], [-9.6, 4.02, 25.08], [-0.02, 2.73, 25.12], [-11.49, 1.31, 26.98], [-9.6, 5.39, 26.94], [-9.6, 4.13, 28.89], [-11.39, 2.49, 28.95], [-11.51, 2.22, 6.69], [-9.59, 4.58, 6.69], [-11.07, 2.47, 44.5], [-2.44, 2.25, 44.51], [-9.49, 3.65, 43.78], [-1.13, 3.65, 43.86], [-0.89, 1.03, 43.73], [-9.73, 1.05, 43.72], [-11.07, 4.99, 43.02], [-2.42, 5.12, 43.05], [-9.62, 2.4, 42.13], [-0.97, 2.51, 42.16], [-11.12, 1.02, 41.45], [-2.34, 1.03, 41.43], [-2.48, 3.78, 41.26], [-10.99, 3.76, 41.19], [-9.61, 5.25, 40.45], [-0.98, 5.17, 40.46], [-8.17, 2.35, 39.65], [-11.05, 2.25, 39.65], [-0.91, 3.72, 38.96], [-9.66, 3.73, 38.92], [-9.55, 1.01, 38.61], [-1.02, 1.02, 38.65], [-8.15, 4.96, 37.92], [-11.07, 5.03, 37.92], [-0.97, 2.53, 37.13], [-9.62, 2.5, 37.08], [-2.38, 1.06, 36.4], [-11.1, 1.07, 36.41], [-11.1, 3.79, 36.08], [-2.38, 3.77, 36.08], [-0.97, 5.24, 35.35], [-9.62, 5.21, 35.39], [-11.05, 2.31, 34.56], [-2.4, 2.24, 34.58], [-9.56, 3.74, 33.81], [-1.02, 3.73, 33.86], [-0.92, 1.03, 33.54], [-9.68, 1.02, 33.54], [-11.06, 4.99, 32.83], [-2.42, 5.04, 32.89], [-9.61, 2.39, 32.01], [-0.99, 2.56, 32.03], [-11.19, 1.09, 31.23], [-2.39, 1.06, 31.33], [-2.57, 3.76, 31.09], [-10.93, 3.75, 31.12], [-9.61, 5.25, 30.31], [-1.02, 5.11, 30.35], [-5.31, 2.47, 44.5], [-8.2, 2.25, 44.51], [-3.73, 3.65, 43.78], [-6.89, 3.65, 43.86], [-6.65, 1.03, 43.73], [-3.97, 1.05, 43.72], [-5.31, 4.99, 43.02], [-8.18, 5.12, 43.05], [-3.86, 2.4, 42.13], [-6.73, 2.51, 42.16], [-5.36, 1.02, 41.45], [-8.1, 1.03, 41.43], [-8.24, 3.78, 41.26], [-5.23, 3.76, 41.19], [-3.85, 5.25, 40.45], [-6.74, 5.17, 40.46], [-2.41, 2.35, 39.65], [-5.29, 2.25, 39.65], [-6.67, 3.72, 38.96], [-3.9, 3.73, 38.92], [-3.79, 1.01, 38.61], [-6.78, 1.02, 38.65], [-2.39, 4.96, 37.92], [-5.3, 5.03, 37.92], [-6.74, 2.53, 37.13], [-3.86, 2.5, 37.08], [-8.14, 1.06, 36.4], [-5.34, 1.07, 36.41], [-5.34, 3.79, 36.08], [-8.14, 3.77, 36.08], [-6.74, 5.24, 35.35], [-3.86, 5.21, 35.43], [-5.32, 2.31, 34.58], [-8.19, 2.25, 34.55], [-3.82, 3.72, 33.9], [-6.8, 3.74, 33.85], [-6.7, 1.03, 33.53], [-3.92, 0.99, 33.6], [-5.31, 4.96, 32.89], [-8.18, 5.08, 32.84], [-3.85, 2.46, 32.15], [-6.7, 2.56, 32.03], [-5.31, 1.06, 31.31], [-8.03, 1.1, 31.23], [-8.3, 3.77, 31.15], [-5.13, 3.75, 31.08], [-3.85, 5.27, 30.53], [-6.69, 5.11, 30.35]], "relaxed_positions_A": [[-7.67, 1.35, 7.9], [-5.75, 0.02, 7.9], [-5.75, 4.08, 9.8], [-7.67, 2.72, 9.8], [-7.68, 1.36, 11.72], [-5.76, 0.0, 11.72], [-5.76, 4.07, 13.63], [-7.68, 2.72, 13.63], [-7.68, 1.36, 15.55], [-5.76, 0.0, 15.55], [-5.76, 4.07, 17.47], [-7.68, 2.72, 17.47], [-7.68, 1.36, 19.39], [-5.76, 0.0, 19.39], [-5.76, 4.07, 21.31], [-7.68, 2.72, 21.31], [-7.68, 1.36, 23.23], [-5.76, 0.0, 23.23], [-5.75, 4.09, 25.17], [-7.66, 2.72, 25.14], [-7.73, 1.33, 27.01], [-5.75, 0.04, 27.09], [-6.18, 4.15, 28.97], [-7.83, 2.52, 29.0], [-7.67, 2.22, 6.69], [-5.75, 4.58, 6.69], [-3.83, 1.35, 7.9], [-1.91, 0.02, 7.9], [-1.91, 4.08, 9.8], [-3.83, 2.72, 9.8], [-3.84, 1.36, 11.72], [-1.92, 0.0, 11.72], [-1.92, 4.07, 13.63], [-3.84, 2.72, 13.63], [-3.84, 1.36, 15.55], [-1.92, 0.0, 15.55], [-1.92, 4.07, 17.47], [-3.84, 2.72, 17.47], [-3.84, 1.36, 19.39], [-1.92, 0.0, 19.39], [-1.92, 4.07, 21.31], [-3.84, 2.72, 21.31], [-3.84, 1.36, 23.23], [-1.92, 0.0, 23.23], [-1.94, 4.09, 25.17], [-3.85, 2.71, 25.21], [-3.84, 1.42, 27.22], [-1.94, 0.03, 27.08], [-1.53, 4.14, 28.96], [-3.83, 2.4, 29.39], [-3.83, 2.22, 6.69], [-1.91, 4.58, 6.69], [-11.51, 1.35, 7.9], [-9.59, 0.02, 7.9], [-9.59, 4.08, 9.8], [-11.52, 2.72, 9.8], [-11.52, 1.36, 11.72], [-9.6, 0.0, 11.72], [-9.6, 4.07, 13.63], [0.0, 2.72, 13.63], [0.0, 1.36, 15.55], [-9.6, 0.0, 15.55], [-9.6, 4.07, 17.47], [0.0, 2.72, 17.47], [0.0, 1.36, 19.39], [-9.6, 0.0, 19.39], [-9.6, 4.07, 21.31], [-11.52, 2.72, 21.31], [-11.52, 1.36, 23.23], [-9.6, 0.0, 23.23], [-9.61, 4.02, 25.09], [-0.03, 2.72, 25.13], [-11.49, 1.32, 27.0], [-9.61, 5.39, 26.94], [-9.61, 4.12, 28.91], [-11.41, 2.51, 28.99], [-11.51, 2.22, 6.69], [-9.59, 4.58, 6.69], [-11.05, 2.42, 44.58], [-2.41, 2.2, 44.59], [-9.47, 3.6, 43.86], [-1.11, 3.61, 43.94], [-0.87, 0.98, 43.81], [-9.71, 1.0, 43.8], [-11.04, 4.94, 43.1], [-2.4, 5.07, 43.13], [-9.6, 2.35, 42.21], [-0.95, 2.46, 42.24], [-11.1, 0.97, 41.53], [-2.32, 0.98, 41.51], [-2.46, 3.73, 41.34], [-10.97, 3.71, 41.27], [-9.59, 5.2, 40.53], [-0.96, 5.13, 40.54], [-8.15, 2.3, 39.73], [-11.02, 2.2, 39.73], [-0.89, 3.68, 39.04], [-9.64, 3.68, 39.0], [-9.53, 0.96, 38.69], [-1.0, 0.97, 38.73], [-8.13, 4.91, 38.0], [-11.04, 4.98, 38.0], [-0.95, 2.48, 37.21], [-9.6, 2.45, 37.16], [-2.36, 1.01, 36.48], [-11.08, 1.03, 36.49], [-11.08, 3.74, 36.16], [-2.36, 3.73, 36.17], [-0.96, 5.19, 35.42], [-9.6, 5.15, 35.49], [-11.05, 2.3, 34.64], [-2.4, 2.2, 34.65], [-9.53, 3.72, 33.9], [-1.06, 3.71, 33.91], [-0.89, 1.0, 33.6], [-9.72, 0.99, 33.63], [-11.07, 4.96, 32.92], [-2.42, 5.02, 32.95], [-9.62, 2.33, 32.1], [-0.99, 2.51, 32.08], [-11.2, 1.03, 31.27], [-2.37, 1.02, 31.41], [-2.61, 3.74, 31.17], [-10.87, 3.73, 31.23], [-9.62, 5.21, 30.31], [-1.03, 5.05, 30.4], [-5.28, 2.42, 44.58], [-8.17, 2.2, 44.59], [-3.71, 3.6, 43.86], [-6.87, 3.61, 43.94], [-6.63, 0.98, 43.81], [-3.95, 1.0, 43.8], [-5.28, 4.94, 43.1], [-8.16, 5.07, 43.13], [-3.84, 2.35, 42.21], [-6.71, 2.46, 42.24], [-5.34, 0.97, 41.53], [-8.08, 0.98, 41.51], [-8.22, 3.73, 41.34], [-5.21, 3.71, 41.27], [-3.82, 5.2, 40.53], [-6.72, 5.13, 40.54], [-2.39, 2.3, 39.73], [-5.26, 2.2, 39.73], [-6.65, 3.68, 39.04], [-3.88, 3.68, 39.0], [-3.77, 0.96, 38.69], [-6.76, 0.97, 38.73], [-2.37, 4.91, 38.0], [-5.28, 4.98, 38.0], [-6.71, 2.48, 37.21], [-3.84, 2.45, 37.16], [-8.12, 1.01, 36.48], [-5.32, 1.03, 36.49], [-5.32, 3.74, 36.16], [-8.12, 3.73, 36.17], [-6.72, 5.19, 35.42], [-3.84, 5.16, 35.52], [-5.31, 2.3, 34.66], [-8.18, 2.21, 34.63], [-3.77, 3.7, 33.98], [-6.84, 3.71, 33.91], [-6.66, 1.01, 33.6], [-3.95, 0.97, 33.67], [-5.3, 4.91, 32.97], [-8.17, 5.07, 32.93], [-3.85, 2.4, 32.22], [-6.72, 2.51, 32.09], [-5.33, 1.02, 31.38], [-8.03, 1.05, 31.3], [-8.35, 3.75, 31.27], [-5.11, 3.72, 31.17], [-3.87, 5.28, 30.54], [-6.69, 5.05, 30.41]], "largest_force_eV_per_A": 0.059}, "notes_on_the_results": {"warnings": ["Alone, the slab of Si has states deep in its gap, as a face that isn't fully reconstructed does. Its bare levels, the dipole and the work may therefore be far from a real surface's, and so may the line-up where the crystals hardly bond.", "In the joined cell, through much of the slab of MoN, some distances between neighbours have changed by about 0.3 Å beyond any strain, so it may no longer have the structure that is named."]}, "run_times": ["structure search with the learned potential PET-MAD and D3 (174 atoms): 449 s on 16 vCPUs (AMD EPYC).", "r²SCAN+rVV10 potentials and edges of a bulk crystal in our DFT code (2 atoms): 5 s on 16 vCPUs (Intel Xeon).", "HSE06 band edges of a bulk crystal in our DFT code (2 atoms): 6 s on 16 vCPUs (Intel Xeon).", "r²SCAN+rVV10 relaxation of a slab in our DFT code, 5 runs (78 to 174 atoms): 66 to 834 s each on 16 vCPUs (AMD EPYC, Intel Xeon).", "r²SCAN+rVV10 single point of a slab in our DFT code, 2 runs (174 atoms): 178 to 262 s each on 60 vCPUs (AMD EPYC).", "r²SCAN+rVV10 single point of a slab in our DFT code, 3 runs (78 to 96 atoms): 62 to 142 s each on 16 vCPUs (AMD EPYC)."]}